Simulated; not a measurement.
{"series": "The cleavage of B2 NiAl on (1 1 0), with guests on Ni sites, 1 in 4 cells", "what_changes": "the guest", "about": "These values are gathered from the members' own records, and the series may have further members that aren't given here. A pair of members is compared in the methods that have both. The methods disagree on it if two put it in opposite orders, each by more than any stated margin, and it's otherwise too close to tell if one is within that margin. Signs are counted likewise. A percentage is null where the mean size is within the margin. Agreement between methods doesn't show that they're right.", "quantities": [{"quantity": "the change in the relaxed work of separation, in eV for each guest", "methods_and_checks": ["The work of separation is the energy to part the crystal at a cut, per unit area, and so is the sum of the two new faces' energies. The rigid one moves the two sides apart with no atom relaxed, and the traction is its slope with the opening. The relaxed work's change for each guest is the guest's energy on the new face less that in the crystal, which is the segregation energy in Rice and Wang's theory of embrittlement. A negative one weakens the crystal. The number of guests is fixed, as in a fast fracture, and every cell is neutral. r²SCAN relaxed a member in VASP 6.6.1 (a patched build), and any other functional is a single point on its structures, strained to its own lattice but for HSE06 and r²SCAN+rVV10. Values of this sort haven't been checked against measurements."], "members": [{"member": "Al", "r2SCAN": -1.25, "PBEsol": -1.29, "RPBE": -1.13, "r2SCAN+rVV10": -1.3}, {"member": "Si", "r2SCAN": -1.4, "PBEsol": -1.33, "RPBE": -1.21, "r2SCAN+rVV10": -1.4}, {"member": "Sc", "r2SCAN": -2.02, "PBEsol": -1.86, "RPBE": -1.72, "r2SCAN+rVV10": -2.05}, {"member": "Ti", "note": "From either of two starts, a single point for PBEsol's value kept under half the moments of the state that it repeats, so it may be another magnetic state's. From either of two starts, a single point for RPBE's value kept under half the moments of the state that it repeats, so it may be another magnetic state's.", "r2SCAN": -0.97, "PBEsol": -0.87, "RPBE": -0.78, "r2SCAN+rVV10": -0.98}, {"member": "V", "r2SCAN": -0.36, "PBEsol": -0.27, "RPBE": -0.26, "r2SCAN+rVV10": -0.36}, {"member": "Cr", "r2SCAN": -0.52, "PBEsol": -0.22, "RPBE": -0.32, "r2SCAN+rVV10": -0.52}, {"member": "Mn", "r2SCAN": -0.63, "PBEsol": -0.1, "RPBE": -0.32, "r2SCAN+rVV10": -0.63}, {"member": "Fe", "note": "From either of two starts, a single point for PBEsol's value kept under half the moments of the state that it repeats, so it may be another magnetic state's.", "r2SCAN": 0.18, "PBEsol": 0.35, "RPBE": 0.22, "r2SCAN+rVV10": 0.19}, {"member": "Co", "note": "From either of two starts, a single point for PBEsol's value kept under half the moments of the state that it repeats, so it may be another magnetic state's. From either of two starts, a single point for RPBE's value kept under half the moments of the state that it repeats, so it may be another magnetic state's.", "r2SCAN": 0.2, "PBEsol": 0.25, "RPBE": 0.2, "r2SCAN+rVV10": 0.21}, {"member": "Cu", "r2SCAN": -0.37, "PBEsol": -0.37, "RPBE": -0.37, "r2SCAN+rVV10": -0.37}, {"member": "Zr", "r2SCAN": -2.15, "PBEsol": -1.89, "RPBE": -1.71, "r2SCAN+rVV10": -2.16}, {"member": "Nb", "r2SCAN": -1.03, "PBEsol": -0.84, "RPBE": -0.73, "r2SCAN+rVV10": -1.02}, {"member": "Mo", "r2SCAN": -0.13, "PBEsol": -0.06, "RPBE": -0.03, "r2SCAN+rVV10": -0.1}, {"member": "Ru", "r2SCAN": 0.18, "PBEsol": 0.2, "RPBE": 0.17, "r2SCAN+rVV10": 0.22}, {"member": "Pd", "r2SCAN": -0.59, "PBEsol": -0.53, "RPBE": -0.52, "r2SCAN+rVV10": -0.57}, {"member": "Hf", "r2SCAN": -1.73, "PBEsol": -1.61, "RPBE": -1.44, "r2SCAN+rVV10": -1.73}, {"member": "Ta", "r2SCAN": -1.0, "PBEsol": -0.89, "RPBE": -0.76, "r2SCAN+rVV10": -0.99}, {"member": "W", "r2SCAN": -0.13, "PBEsol": -0.08, "RPBE": -0.03, "r2SCAN+rVV10": -0.1}, {"member": "Re", "r2SCAN": 0.25, "PBEsol": 0.25, "RPBE": 0.25, "r2SCAN+rVV10": 0.28}, {"member": "Ir", "note": "A trial of moments didn't converge, so a lower magnetic state may have been missed.", "r2SCAN": -0.18, "PBEsol": -0.14, "RPBE": -0.15, "r2SCAN+rVV10": -0.14}, {"member": "Pt", "r2SCAN": -0.72, "PBEsol": -0.64, "RPBE": -0.62, "r2SCAN+rVV10": -0.69}], "agreement": {"margin": 0.03, "all methods": {"on_each_member's_sign": {"agree": 19, "disagree": 0, "too_close_to_tell": 2}, "on_each_pair's_order": {"agree": 191, "disagree": 9, "too_close_to_tell": 10}}, "PBEsol against r2SCAN": {"on_each_member's_sign": {"agree": 21, "disagree": 0}, "on_each_pair's_order": {"agree": 191, "disagree": 8, "too_close_to_tell": 11}, "mean_difference": 0.116, "mean_absolute_difference_as_percent_of_the_mean_size": 15.7, "mean_absolute_difference_in_changes_between_members_as_percent_of_their_mean_size": 15.4}, "RPBE against r2SCAN": {"on_each_member's_sign": {"agree": 19, "disagree": 0, "too_close_to_tell": 2}, "on_each_pair's_order": {"agree": 196, "disagree": 4, "too_close_to_tell": 10}, "mean_difference": 0.148, "mean_absolute_difference_as_percent_of_the_mean_size": 19.6, "mean_absolute_difference_in_changes_between_members_as_percent_of_their_mean_size": 17.5}, "r2SCAN+rVV10 against r2SCAN": {"on_each_member's_sign": {"agree": 21, "disagree": 0}, "on_each_pair's_order": {"agree": 203, "disagree": 0, "too_close_to_tell": 7}, "mean_difference": 0.00762, "mean_absolute_difference_as_percent_of_the_mean_size": 2.3, "mean_absolute_difference_in_changes_between_members_as_percent_of_their_mean_size": 3.0}}}, {"quantity": "the change in the peak of the rigid traction, in per cent", "methods_and_checks": ["The work of separation is the energy to part the crystal at a cut, per unit area, and so is the sum of the two new faces' energies. The rigid one moves the two sides apart with no atom relaxed, and the traction is its slope with the opening. The relaxed work's change for each guest is the guest's energy on the new face less that in the crystal, which is the segregation energy in Rice and Wang's theory of embrittlement. A negative one weakens the crystal. The number of guests is fixed, as in a fast fracture, and every cell is neutral. r²SCAN relaxed a member in VASP 6.6.1 (a patched build), and any other functional is a single point on its structures, strained to its own lattice but for HSE06 and r²SCAN+rVV10. Values of this sort haven't been checked against measurements."], "members": [{"member": "Al", "r2SCAN": -5.2, "PBEsol": -6.1, "RPBE": -5.8, "r2SCAN+rVV10": -5.0}, {"member": "Si", "r2SCAN": -7.8, "PBEsol": -7.9, "RPBE": -7.8, "r2SCAN+rVV10": -7.4}, {"member": "Sc", "r2SCAN": -6.7, "PBEsol": -6.8, "RPBE": -6.1, "r2SCAN+rVV10": -6.3}, {"member": "Ti", "note": "From either of two starts, a single point for PBEsol's value kept under half the moments of the state that it repeats, so it may be another magnetic state's. From either of two starts, a single point for RPBE's value kept under half the moments of the state that it repeats, so it may be another magnetic state's.", "r2SCAN": -2.8, "PBEsol": -3.3, "RPBE": -2.7, "r2SCAN+rVV10": -2.5}, {"member": "V", "r2SCAN": -0.2, "PBEsol": 0.0, "RPBE": 0.4, "r2SCAN+rVV10": 0.0}, {"member": "Cr", "r2SCAN": -2.1, "PBEsol": -0.1, "RPBE": -0.6, "r2SCAN+rVV10": -1.7}, {"member": "Mn", "r2SCAN": -2.6, "PBEsol": -0.4, "RPBE": -1.4, "r2SCAN+rVV10": -2.3}, {"member": "Fe", "note": "From either of two starts, a single point for PBEsol's value kept under half the moments of the state that it repeats, so it may be another magnetic state's.", "r2SCAN": 1.9, "PBEsol": 2.4, "RPBE": 2.4, "r2SCAN+rVV10": 2.0}, {"member": "Co", "note": "From either of two starts, a single point for PBEsol's value kept under half the moments of the state that it repeats, so it may be another magnetic state's. From either of two starts, a single point for RPBE's value kept under half the moments of the state that it repeats, so it may be another magnetic state's.", "r2SCAN": 2.8, "PBEsol": 1.7, "RPBE": 1.5, "r2SCAN+rVV10": 3.0}, {"member": "Cu", "r2SCAN": -2.5, "PBEsol": -3.8, "RPBE": -2.7, "r2SCAN+rVV10": -1.7}, {"member": "Zr", "r2SCAN": -8.5, "PBEsol": -8.2, "RPBE": -8.1, "r2SCAN+rVV10": -8.0}, {"member": "Nb", "r2SCAN": -4.8, "PBEsol": -4.0, "RPBE": -3.1, "r2SCAN+rVV10": -4.6}, {"member": "Mo", "r2SCAN": 0.3, "PBEsol": 1.0, "RPBE": 1.7, "r2SCAN+rVV10": 0.3}, {"member": "Ru", "r2SCAN": 2.3, "PBEsol": 1.9, "RPBE": 2.9, "r2SCAN+rVV10": 2.5}, {"member": "Pd", "r2SCAN": -4.5, "PBEsol": -5.5, "RPBE": -5.4, "r2SCAN+rVV10": -3.8}, {"member": "Hf", "r2SCAN": -6.7, "PBEsol": -5.7, "RPBE": -5.8, "r2SCAN+rVV10": -6.2}, {"member": "Ta", "r2SCAN": -3.6, "PBEsol": -3.3, "RPBE": -2.7, "r2SCAN+rVV10": -3.3}, {"member": "W", "r2SCAN": 1.0, "PBEsol": 1.5, "RPBE": 2.2, "r2SCAN+rVV10": 1.3}, {"member": "Re", "r2SCAN": 4.7, "PBEsol": 3.8, "RPBE": 5.1, "r2SCAN+rVV10": 4.4}, {"member": "Ir", "note": "A trial of moments didn't converge, so a lower magnetic state may have been missed.", "r2SCAN": 0.2, "PBEsol": 0.0, "RPBE": 0.3, "r2SCAN+rVV10": 2.5}, {"member": "Pt", "r2SCAN": -3.6, "PBEsol": -3.9, "RPBE": -3.8, "r2SCAN+rVV10": -3.6}], "agreement": {"margin": 1.0, "all methods": {"on_each_member's_sign": {"agree": 15, "disagree": 0, "too_close_to_tell": 6}, "on_each_pair's_order": {"agree": 161, "disagree": 2, "too_close_to_tell": 47}}, "PBEsol against r2SCAN": {"on_each_member's_sign": {"agree": 15, "disagree": 0, "too_close_to_tell": 6}, "on_each_pair's_order": {"agree": 166, "disagree": 0, "too_close_to_tell": 44}, "mean_difference": 0.081, "mean_absolute_difference_as_percent_of_the_mean_size": 20.5, "mean_absolute_difference_in_changes_between_members_as_percent_of_their_mean_size": 24.7}, "RPBE against r2SCAN": {"on_each_member's_sign": {"agree": 16, "disagree": 0, "too_close_to_tell": 5}, "on_each_pair's_order": {"agree": 168, "disagree": 0, "too_close_to_tell": 42}, "mean_difference": 0.424, "mean_absolute_difference_as_percent_of_the_mean_size": 20.5, "mean_absolute_difference_in_changes_between_members_as_percent_of_their_mean_size": 21.0}, "r2SCAN+rVV10 against r2SCAN": {"on_each_member's_sign": {"agree": 17, "disagree": 0, "too_close_to_tell": 4}, "on_each_pair's_order": {"agree": 179, "disagree": 0, "too_close_to_tell": 31}, "mean_difference": 0.381, "mean_absolute_difference_as_percent_of_the_mean_size": 11.5, "mean_absolute_difference_in_changes_between_members_as_percent_of_their_mean_size": 10.1}}}]}